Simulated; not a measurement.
{"formula": "ZrAs2O7", "space_group": "P2_1/c", "property": "orbital make-up of the electronic states", "method": {"name": "r²SCAN, with Löwdin's projections of the states", "program": "our DFT code", "known_error": "In our tests on 61 crystals, our DFT code and VASP agreed within 0.05 eV on a centre and 1 point on a share nine times in ten, but another choice of orbitals often changes a share by 10 to 60% of itself, and typically moves a centre by 0.1 eV, or by 0.3 for an early metal's d and 0.7 for a metal's p."}, "notes": ["Our DFT code projects the states on free atoms' orbitals, made orthogonal by Löwdin's method, and our own script averages over energy, so counts and shares are approximate.", "A shell's centre is the mean energy of the middle 80% of its filled states, over all its element's atoms, and its marks are the means around their 10% and 90% points. Its count includes its share of the bonds, so a formally empty shell has one too.", "What a shell has below the lowest energy that is counted, as in the 2s bands of N, O and F, is left out, so its count can be short.", "Energies are from the valence-band top, and states are counted down to −12 eV, or −17 for As 4s. A shell may have gaps between its marks, so its centre is a mean and needn't be a level. Weight in a distant band can pull a mark far out, and the centre too.", "The shares of the highest filled and the lowest empty state are means over any states that are degenerate with them. Those within 0.3 eV can differ, since a flatter band nearby can outweigh that state.", "The rest of the states lies in shells that aren't named, such as most elements' outer s, or in no orbital, as between the atoms. Most metals' empty p shells aren't projected on, so their neighbours' counts and shares take in part of that weight.", "The remaining notes are on the crystal's structure and ground state.", "The gap in r²SCAN is typically 20 to 30% too narrow, by our tests."], "structure": {"cell": {"a": 5.478, "b": 13.306, "c": 10.293, "beta": 121.62}, "sites": [["Zr", "4e", 0.1288, 0.1532, 0.3447], ["As", "4e", 0.2869, 0.6857, 0.5661], ["As", "4e", 0.393, 0.021, 0.6892], ["O", "4e", 0.0309, 0.6757, 0.3838], ["O", "4e", 0.1398, 0.5275, 0.2132], ["O", "4e", 0.1806, 0.7462, 0.163], ["O", "4e", 0.2767, 0.1206, 0.5742], ["O", "4e", 0.3316, 0.562, 0.632], ["O", "4e", 0.4, 0.2226, 0.9071], ["O", "4e", 0.4559, 0.0657, 0.3624]], "relaxed_in": "r²SCAN", "starting_structure": "a guess, made by putting other elements into another crystal's structure, and relaxing or resizing it with learned potentials"}, "values": {"filled_shells": {"Zr 4d": {"electrons_per_atom": 1.7, "centre_eV": -3.08, "lower_mark_eV": -6.4, "upper_mark_eV": -1.2}, "As 4s": {"electrons_per_atom": 0.5, "centre_eV": -8.38, "lower_mark_eV": -9.3, "upper_mark_eV": -6.8}, "As 4p": {"electrons_per_atom": 1.1, "centre_eV": -4.49, "lower_mark_eV": -6.3, "upper_mark_eV": -2.1}, "O 2p": {"electrons_per_atom": 4.9, "centre_eV": -2.03, "lower_mark_eV": -5.6, "upper_mark_eV": -0.3}}, "shares_within_0.3_eV_of_the_valence_band_top_percent": {"O 2p": 98, "the rest": 1}, "shares_within_0.3_eV_of_the_conduction_band_bottom_percent": {"Zr 4d": 42, "As 4s": 26, "O 2p": 17, "As 4p": 3, "the rest": 13}, "shares_of_the_highest_filled_state_percent": {"O 2p": 99, "the rest": 1}, "shares_of_the_lowest_empty_state_percent": {"Zr 4d": 39, "As 4s": 28, "O 2p": 16, "As 4p": 3, "the rest": 15}}, "ground_state": {"method": "r²SCAN", "program": "our DFT code", "energy_above_hull_meV_per_atom": 0, "magnetic_order": "none"}, "run_times": {"this_property": ["Our DFT code, r²SCAN single point with density of states (40 atoms, 45 k-points, 350-point k-mesh for the density of states): 2.0 min on 16 vCPUs (AMD EPYC)."]}}